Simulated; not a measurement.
{"series": "Single impacts of Ar at 50 eV on bare monoclinic HfO₂(-111), aimed at point 2 of an evenly scattered sequence", "what_changes": "the angle from the normal", "about": "These values are gathered from the members' own records, and the series may have further members that aren't given here. A pair of members is compared in the methods that have both. The methods disagree on it if two put it in opposite orders, each by more than any stated margin, and it's otherwise too close to tell if one is within that margin. Signs are counted likewise. A percentage is null where the mean size is within the margin. Agreement between methods doesn't show that they're right.", "quantities": [{"quantity": "the share of its energy that the projectile takes away, in %", "methods_and_checks": ["Each value is from one trajectory of a neutral atom into a slab at rest, by Born–Oppenheimer dynamics in VASP in the functional that is named. It hasn't been checked against measurements. The periodic cells are small, which can change what leaves and the damage. Such cells were tested against much larger ones with Ar, on a learned potential. Where either cell lost an atom off its top, both lost as many in about 70%. The counts of broken bonds differed by 28% of their mean. Bonds are judged by distance."], "members": [{"member": "0°", "note": "In r²SCAN: The Ar is reflected, and keeps 3.86 eV (7.7% of its energy). Nothing else leaves within 454 fs. Once relaxed, atoms of the slab that have moved by over 1 Å: 3 O (the deepest began 3.1 Å beneath the host's top), of which 1 took a like atom's place. The furthest move is 2.86 Å. Bonds between its remaining atoms that are broken: 5 Hf–O. New ones: 4 Hf–O (2.03 to 2.39 Å).", "r²SCAN": 7.7}, {"member": "30°", "note": "In r²SCAN: The Ar is reflected, and keeps 26.91 eV (53.8% of its energy). Nothing else leaves within 390 fs. No bond is left broken or new.", "r²SCAN": 53.8}, {"member": "55°", "note": "In r²SCAN: The Ar is reflected, and keeps 16.94 eV (33.9% of its energy). Nothing else leaves within 338 fs. Once relaxed, atoms of the slab that have moved by over 1 Å: 2 O (the deepest began 1.0 Å beneath the host's top), of which 1 took a like atom's place. The furthest move is 5.60 Å. Bonds between its remaining atoms that are broken: 4 Hf–O. New ones: 4 Hf–O (2.01 to 2.38 Å).", "r²SCAN": 33.9}, {"member": "75°", "note": "In r²SCAN: The Ar is reflected, and keeps 47.40 eV (94.8% of its energy). Nothing else leaves within 197 fs. No bond is left broken or new. Its own record lists a doubt.", "r²SCAN": 94.8}]}, {"quantity": "the projectile's greatest depth beneath the host's highest atom, in Å", "methods_and_checks": ["Each value is from one trajectory of a neutral atom into a slab at rest, by Born–Oppenheimer dynamics in VASP in the functional that is named. It hasn't been checked against measurements."], "members": [{"member": "0°", "r²SCAN": 2.84}, {"member": "30°", "r²SCAN": 0.11}, {"member": "55°", "r²SCAN": 0.16}, {"member": "75°", "note": "Its own record lists a doubt.", "r²SCAN": -0.91}]}, {"quantity": "the greatest kinetic energy of any of the slab's atoms, in eV", "methods_and_checks": ["Each value is from one trajectory of a neutral atom into a slab at rest, by Born–Oppenheimer dynamics in VASP in the functional that is named. It hasn't been checked against measurements."], "members": [{"member": "0°", "r²SCAN": 13.49}, {"member": "30°", "r²SCAN": 17.78}, {"member": "55°", "r²SCAN": 9.54}, {"member": "75°", "note": "Its own record lists a doubt.", "r²SCAN": 0.7}]}, {"quantity": "the potential energy at the step with the greatest force on the projectile, in eV", "methods_and_checks": ["Single points in VASP on structures from one r²SCAN trajectory for each member, counted from the slab at rest and the projectile far away. All the methods share those structures, and what an impact leaves is partly chance, so their agreement doesn't make a jump between members a trend. No such energy has been checked against a measurement."], "members": [{"member": "0°", "r²SCAN": 22.6, "r²SCAN+rVV10": 22.34, "PBEsol": 21.42, "RPBE": 23.42}, {"member": "30°", "r²SCAN": 35.11, "r²SCAN+rVV10": 34.91, "PBEsol": 34.06, "RPBE": 35.9}, {"member": "55°", "r²SCAN": 26.49, "r²SCAN+rVV10": 26.27, "PBEsol": 25.34, "RPBE": 27.38}, {"member": "75°", "note": "Its own record lists a doubt.", "r²SCAN": 5.82, "r²SCAN+rVV10": 5.65, "PBEsol": 5.46, "RPBE": 6.53, "HSE06": 5.9}], "agreement": {"margin": 0.2, "all methods": {"on_each_member's_sign": {"agree": 4, "disagree": 0}, "on_each_pair's_order": {"agree": 6, "disagree": 0}}, "r²SCAN+rVV10 against r²SCAN": {"on_each_member's_sign": {"agree": 4, "disagree": 0}, "on_each_pair's_order": {"agree": 6, "disagree": 0}, "mean_difference": -0.213, "mean_absolute_difference_as_percent_of_the_mean_size": 0.9, "mean_absolute_difference_in_changes_between_members_as_percent_of_their_mean_size": 0.3}, "PBEsol against r²SCAN": {"on_each_member's_sign": {"agree": 4, "disagree": 0}, "on_each_pair's_order": {"agree": 6, "disagree": 0}, "mean_difference": -0.935, "mean_absolute_difference_as_percent_of_the_mean_size": 4.2, "mean_absolute_difference_in_changes_between_members_as_percent_of_their_mean_size": 2.8}, "RPBE against r²SCAN": {"on_each_member's_sign": {"agree": 4, "disagree": 0}, "on_each_pair's_order": {"agree": 6, "disagree": 0}, "mean_difference": 0.802, "mean_absolute_difference_as_percent_of_the_mean_size": 3.6, "mean_absolute_difference_in_changes_between_members_as_percent_of_their_mean_size": 0.6}}}, {"quantity": "the lasting energy of the relaxed slab and of all that left it, in eV", "methods_and_checks": ["Single points in VASP on structures from one r²SCAN trajectory for each member, counted from the slab at rest and the projectile far away. All the methods share those structures, and what an impact leaves is partly chance, so their agreement doesn't make a jump between members a trend. No such energy has been checked against a measurement. The periodic cells are small, which can change what leaves and the damage. Such cells were tested against much larger ones with Ar, on a learned potential. Where either cell lost an atom off its top, both lost as many in about 70%. The counts of broken bonds differed by 28% of their mean. Bonds are judged by distance."], "members": [{"member": "0°", "r²SCAN": 1.04, "r²SCAN+rVV10": 0.96, "PBEsol": 0.96, "RPBE": 1.13}, {"member": "30°", "note": "No bond is left broken or new."}, {"member": "55°", "r²SCAN": 2.44, "r²SCAN+rVV10": 2.5, "PBEsol": 2.26, "RPBE": 2.02}, {"member": "75°", "note": "No bond is left broken or new. Its own record lists a doubt."}], "agreement": {"margin": 0.3, "all methods": {"on_each_member's_sign": {"agree": 2, "disagree": 0}, "on_each_pair's_order": {"agree": 1, "disagree": 0}}, "r²SCAN+rVV10 against r²SCAN": {"on_each_member's_sign": {"agree": 2, "disagree": 0}, "on_each_pair's_order": {"agree": 1, "disagree": 0}, "mean_difference": -0.01, "mean_absolute_difference_as_percent_of_the_mean_size": 4.0, "mean_absolute_difference_in_changes_between_members_as_percent_of_their_mean_size": 10.0}, "PBEsol against r²SCAN": {"on_each_member's_sign": {"agree": 2, "disagree": 0}, "on_each_pair's_order": {"agree": 1, "disagree": 0}, "mean_difference": -0.13, "mean_absolute_difference_as_percent_of_the_mean_size": 7.5, "mean_absolute_difference_in_changes_between_members_as_percent_of_their_mean_size": 7.1}, "RPBE against r²SCAN": {"on_each_member's_sign": {"agree": 2, "disagree": 0}, "on_each_pair's_order": {"agree": 1, "disagree": 0}, "mean_difference": -0.165, "mean_absolute_difference_as_percent_of_the_mean_size": 14.7, "mean_absolute_difference_in_changes_between_members_as_percent_of_their_mean_size": 36.4}}}]}